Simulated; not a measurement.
{"series": "Diffusion of F as an interstitial along grain boundaries of WSi2 (C11b)", "what_changes": "the boundary", "about": "These values are gathered from the members' own records, and the series may have further members that aren't given here. A pair of members is compared in the methods that have both. The methods disagree on it if two put it in opposite orders, each by more than any stated margin, and it's otherwise too close to tell if one is within that margin. Signs are counted likewise. A percentage is null where the mean size is within the margin. Agreement between methods doesn't show that they're right.", "quantities": [{"quantity": "migration barrier in the easiest direction, in eV", "methods_and_checks": ["r²SCAN forms and saddles in the DFT code, from a learned potential's search, with the other methods as single points on those structures, scaled to their own lattices. They're at 0 K, with one defect in a small periodic cell. Each migration barrier counts from the lowest state in its own cell, so a boundary that binds the mover can have a higher one than the crystal and still carry more. A migration barrier leaves out the cost of forming the defect. Antisites weren't sought beside a guest, while one of the host's own defects stands for any small group that was found with that atom less or more. Too few measurements could be compared to pass or fail our migration barriers in conducting compounds. The mean error of r²SCAN was 1.56 eV for 3 loosely measured activation energies of guests in films of TiN (205% of their size, with all of ours too high). Such measurements disagree widely, and a film may have open gaps between its grains."], "members": [{"member": "(103)[010] symmetric tilt boundary", "note": "For F as an interstitial, at the boundary: its lowest form also has Si of the clean cell over 0.7 Å from any site, as when the guest pushes an atom aside or takes its place.", "r²SCAN": 0.83, "PBEsol": 0.64, "RPBE": 0.72}, {"member": "(211) twin boundary", "note": "For F as an interstitial, at the boundary: its lowest form also has Si of the clean cell over 0.7 Å from any site, as when the guest pushes an atom aside or takes its place.", "r²SCAN": 1.2, "PBEsol": 1.25, "RPBE": 1.11}, {"member": "(112)[1-10] symmetric tilt boundary", "note": "For F as an interstitial, at the boundary: its lowest form also has Si of the clean cell over 0.7 Å from any site, as when the guest pushes an atom aside or takes its place.", "r²SCAN": 1.53, "PBEsol": 1.33, "RPBE": 1.27}, {"member": "(114)[1-10] symmetric tilt boundary", "note": "For F as an interstitial, at the boundary: its lowest form also has Si of the clean cell over 0.7 Å from any site, as when the guest pushes an atom aside or takes its place.", "r²SCAN": 1.79, "PBEsol": 1.58, "RPBE": 1.55}], "agreement": {"margin": 0.05, "all methods": {"on_each_member's_sign": {"agree": 4, "disagree": 0}, "on_each_pair's_order": {"agree": 6, "disagree": 0}}, "PBEsol against r²SCAN": {"on_each_member's_sign": {"agree": 4, "disagree": 0}, "on_each_pair's_order": {"agree": 6, "disagree": 0}, "mean_difference": -0.137, "mean_absolute_difference_as_percent_of_the_mean_size": 12.1, "mean_absolute_difference_in_changes_between_members_as_percent_of_their_mean_size": 24.6}, "RPBE against r²SCAN": {"on_each_member's_sign": {"agree": 4, "disagree": 0}, "on_each_pair's_order": {"agree": 6, "disagree": 0}, "mean_difference": -0.175, "mean_absolute_difference_as_percent_of_the_mean_size": 13.1, "mean_absolute_difference_in_changes_between_members_as_percent_of_their_mean_size": 19.9}}}, {"quantity": "segregation energy of the lowest state, in eV (negative where it's bound)", "methods_and_checks": ["r²SCAN forms and saddles in the DFT code, from a learned potential's search, with the other methods as single points on those structures, scaled to their own lattices. They're at 0 K, with one defect in a small periodic cell. Each migration barrier counts from the lowest state in its own cell, so a boundary that binds the mover can have a higher one than the crystal and still carry more. A migration barrier leaves out the cost of forming the defect. Antisites weren't sought beside a guest, while one of the host's own defects stands for any small group that was found with that atom less or more. Too few measurements could be compared to pass or fail our migration barriers in conducting compounds. The mean error of r²SCAN was 1.56 eV for 3 loosely measured activation energies of guests in films of TiN (205% of their size, with all of ours too high). Such measurements disagree widely, and a film may have open gaps between its grains. The perfect crystal's energy, from which a segregation energy counts, is corrected to a cell of 432 sites, by a method's own change there, or else by that of r²SCAN (or RPBE, for RPBE+D4). In MoSi2 and WSi2 a defect's energy can converge slowly with the cell's size. So a weak binding's sign may differ at a lower coverage. "], "members": [{"member": "(103)[010] symmetric tilt boundary", "note": "For F as an interstitial, at the boundary: its lowest form also has Si of the clean cell over 0.7 Å from any site, as when the guest pushes an atom aside or takes its place.", "r²SCAN": -1.76, "PBEsol": -1.77, "RPBE": -1.78}, {"member": "(211) twin boundary", "note": "For F as an interstitial, at the boundary: its lowest form also has Si of the clean cell over 0.7 Å from any site, as when the guest pushes an atom aside or takes its place.", "r²SCAN": -3.11, "PBEsol": -3.11, "RPBE": -3.02}, {"member": "(112)[1-10] symmetric tilt boundary", "note": "For F as an interstitial, at the boundary: its lowest form also has Si of the clean cell over 0.7 Å from any site, as when the guest pushes an atom aside or takes its place.", "r²SCAN": -3.25, "PBEsol": -3.4, "RPBE": -3.23}, {"member": "(114)[1-10] symmetric tilt boundary", "note": "For F as an interstitial, at the boundary: its lowest form also has Si of the clean cell over 0.7 Å from any site, as when the guest pushes an atom aside or takes its place.", "r²SCAN": -3.49, "PBEsol": -3.3, "RPBE": -3.29}], "agreement": {"margin": 0.05, "all methods": {"on_each_member's_sign": {"agree": 4, "disagree": 0}, "on_each_pair's_order": {"agree": 5, "disagree": 1}}, "PBEsol against r²SCAN": {"on_each_member's_sign": {"agree": 4, "disagree": 0}, "on_each_pair's_order": {"agree": 5, "disagree": 1}, "mean_difference": 0.0075, "mean_absolute_difference_as_percent_of_the_mean_size": 3.0, "mean_absolute_difference_in_changes_between_members_as_percent_of_their_mean_size": 19.3}, "RPBE against r²SCAN": {"on_each_member's_sign": {"agree": 4, "disagree": 0}, "on_each_pair's_order": {"agree": 6, "disagree": 0}, "mean_difference": 0.0725, "mean_absolute_difference_as_percent_of_the_mean_size": 2.8, "mean_absolute_difference_in_changes_between_members_as_percent_of_their_mean_size": 13.7}}}, {"quantity": "migration barrier in the easiest direction less the perfect crystal's, in eV", "methods_and_checks": ["r²SCAN forms and saddles in the DFT code, from a learned potential's search, with the other methods as single points on those structures, scaled to their own lattices. They're at 0 K, with one defect in a small periodic cell. Each migration barrier counts from the lowest state in its own cell, so a boundary that binds the mover can have a higher one than the crystal and still carry more. A migration barrier leaves out the cost of forming the defect. Antisites weren't sought beside a guest, while one of the host's own defects stands for any small group that was found with that atom less or more. Too few measurements could be compared to pass or fail our migration barriers in conducting compounds. The mean error of r²SCAN was 1.56 eV for 3 loosely measured activation energies of guests in films of TiN (205% of their size, with all of ours too high). Such measurements disagree widely, and a film may have open gaps between its grains."], "members": [{"member": "(103)[010] symmetric tilt boundary", "note": "For F as an interstitial, at the boundary: its lowest form also has Si of the clean cell over 0.7 Å from any site, as when the guest pushes an atom aside or takes its place.", "PBEsol": 0.35, "RPBE": 0.45}, {"member": "(211) twin boundary", "note": "For F as an interstitial, at the boundary: its lowest form also has Si of the clean cell over 0.7 Å from any site, as when the guest pushes an atom aside or takes its place.", "PBEsol": 0.95, "RPBE": 0.84}, {"member": "(112)[1-10] symmetric tilt boundary", "note": "For F as an interstitial, at the boundary: its lowest form also has Si of the clean cell over 0.7 Å from any site, as when the guest pushes an atom aside or takes its place.", "PBEsol": 1.03, "RPBE": 0.99}, {"member": "(114)[1-10] symmetric tilt boundary", "note": "For F as an interstitial, at the boundary: its lowest form also has Si of the clean cell over 0.7 Å from any site, as when the guest pushes an atom aside or takes its place.", "r²SCAN": 1.47, "PBEsol": 1.29, "RPBE": 1.28}]}, {"quantity": "activation energy of that mover's dilute flux in the easiest direction less the perfect crystal's, in eV (with the segregation energy counted)", "methods_and_checks": ["r²SCAN forms and saddles in the DFT code, from a learned potential's search, with the other methods as single points on those structures, scaled to their own lattices. They're at 0 K, with one defect in a small periodic cell. Each migration barrier counts from the lowest state in its own cell, so a boundary that binds the mover can have a higher one than the crystal and still carry more. A migration barrier leaves out the cost of forming the defect. Antisites weren't sought beside a guest, while one of the host's own defects stands for any small group that was found with that atom less or more. Too few measurements could be compared to pass or fail our migration barriers in conducting compounds. The mean error of r²SCAN was 1.56 eV for 3 loosely measured activation energies of guests in films of TiN (205% of their size, with all of ours too high). Such measurements disagree widely, and a film may have open gaps between its grains. The perfect crystal's energy, from which a segregation energy counts, is corrected to a cell of 432 sites, by a method's own change there, or else by that of r²SCAN (or RPBE, for RPBE+D4). In MoSi2 and WSi2 a defect's energy can converge slowly with the cell's size. So a weak binding's sign may differ at a lower coverage. "], "members": [{"member": "(103)[010] symmetric tilt boundary", "note": "For F as an interstitial, at the boundary: its lowest form also has Si of the clean cell over 0.7 Å from any site, as when the guest pushes an atom aside or takes its place.", "r²SCAN": -1.25, "PBEsol": -1.42, "RPBE": -1.34}, {"member": "(211) twin boundary", "note": "For F as an interstitial, at the boundary: its lowest form also has Si of the clean cell over 0.7 Å from any site, as when the guest pushes an atom aside or takes its place.", "r²SCAN": -2.23, "PBEsol": -2.16, "RPBE": -2.18}, {"member": "(112)[1-10] symmetric tilt boundary", "note": "For F as an interstitial, at the boundary: its lowest form also has Si of the clean cell over 0.7 Å from any site, as when the guest pushes an atom aside or takes its place.", "r²SCAN": -2.04, "PBEsol": -2.37, "RPBE": -2.23}, {"member": "(114)[1-10] symmetric tilt boundary", "note": "For F as an interstitial, at the boundary: its lowest form also has Si of the clean cell over 0.7 Å from any site, as when the guest pushes an atom aside or takes its place.", "r²SCAN": -2.01, "PBEsol": -2.01, "RPBE": -2.01}], "agreement": {"margin": 0.05, "all methods": {"on_each_member's_sign": {"agree": 4, "disagree": 0}, "on_each_pair's_order": {"agree": 4, "disagree": 1, "too_close_to_tell": 1}}, "PBEsol against r²SCAN": {"on_each_member's_sign": {"agree": 4, "disagree": 0}, "on_each_pair's_order": {"agree": 4, "disagree": 1, "too_close_to_tell": 1}, "mean_difference": -0.108, "mean_absolute_difference_as_percent_of_the_mean_size": 7.6, "mean_absolute_difference_in_changes_between_members_as_percent_of_their_mean_size": 46.1}, "RPBE against r²SCAN": {"on_each_member's_sign": {"agree": 4, "disagree": 0}, "on_each_pair's_order": {"agree": 4, "disagree": 0, "too_close_to_tell": 2}, "mean_difference": -0.0575, "mean_absolute_difference_as_percent_of_the_mean_size": 4.4, "mean_absolute_difference_in_changes_between_members_as_percent_of_their_mean_size": 27.3}}}]}